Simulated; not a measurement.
{"formula": "Ra(AsF6)2", "space_group": "P1", "property": "effective masses", "method": {"name": "r²SCAN+rVV10 without spin–orbit coupling or phonons, as the bare bands' conductivity masses, averaged over each edge's carriers at 300 K", "program": "The DFT code and BoltzTraP2 26.3.1"}, "notes": ["A carrier's mass is the harmonic mean over directions.", "The distance to the next band is the least at one k-point, among the states within 0.1 eV of the edge.", "A density-of-states mass gives the effective density of states at 300 K, and can lie under the conductivity mass where a band isn't parabolic.", "Values are capped at 50 mₑ. A heavier mass is only rough, and the interpolation's noise can make it far too light.", "Coordinates of k are in the reciprocal axes of the conventional cell.", "The remaining notes are on the crystal's structure and ground state.", "Nearly all the compounds of Ra from which the hull is built are copies of like elements' compounds, so a missing competing phase is likelier than usual.", "The gap of a halide in r²SCAN+rVV10 is typically 25 to 35% too narrow, by our tests."], "caution": "Some of these results are doubtful; see the notes after them.", "values": {"electron_mass_mₑ": 0.89, "electron_masses_by_direction_mₑ": {"at 19° from the normal to the ac plane": 0.87, "at 20° from a": 0.88, "at 11° from c": 0.94}, "electron_mass_within_layers_mₑ": 0.88, "electron_density_of_states_mass_mₑ": 0.87, "effective_density_of_conduction_states_at_300_K_per_cm3": 2e+19, "conduction_bottom_at": "Γ", "distance_to_the_next_conduction_band_eV": 0.74, "hole_mass_mₑ": 49, "hole_masses_by_direction_mₑ": {"at 6° from the normal to the ab plane": 20, "at 10° from b": "over 50", "at 10° from the normal to the bc plane": "over 50"}, "hole_mass_within_layers_mₑ": "over 50", "hole_density_of_states_mass_mₑ": 34, "effective_density_of_valence_states_at_300_K_per_cm3": 5.1e+21, "valence_top_at": "zone-boundary point k = (0, 0.5, 0.5)", "distance_to_the_next_valence_band_eV": 0.01}, "structure": {"cell": {"a": 5.051, "b": 5.407, "c": 9.507, "alpha": 76.57, "beta": 75.61, "gamma": 62.06}, "sites": [["Ra", "1a", 0, 0, 0], ["As", "1a", 0.3068, 0.3102, 0.266], ["As", "1a", 0.3051, 0.454, 0.732], ["F", "1a", 0.0281, 0.5313, 0.8989], ["F", "1a", 0.067, 0.7616, 0.6452], ["F", "1a", 0.1319, 0.2626, 0.7036], ["F", "1a", 0.1659, 0.1374, 0.4118], ["F", "1a", 0.2438, 0.5794, 0.3524], ["F", "1a", 0.3839, 1.0522, 0.153], ["F", "1a", 0.4616, 0.4767, 0.0997], ["F", "1a", 0.4652, 0.6278, 0.7929], ["F", "1a", 0.5226, 0.1416, 0.8455], ["F", "1a", 0.5831, 0.3602, 0.5862], ["F", "1a", 0.6787, 0.1126, 0.2967], ["F", "1a", 0.9583, 0.5076, 0.2026]], "relaxed_in": "r²SCAN+rVV10", "starting_structure": "a guess, made by putting other elements into another crystal's structure, with its cell estimated from like compounds, by learned potentials and a fit to DFT's volumes"}, "ground_state": {"method": "r²SCAN+rVV10", "program": "dft", "energy_above_hull_meV_per_atom": 0, "magnetic_order": "none"}, "notes_on_the_results": {"notes": ["Holes, whose edge lies at the zone-boundary point k = (0, 0.5, 0.5): 19.9 mₑ at 6° from the normal to the ab plane, 140 at 10° from b and 270 at 10° from the normal to the bc plane, with a harmonic mean of 49.0. Within the layers the mass runs from 140 mₑ at 14° from b to 240 at 17° from the normal to the bc plane, with a harmonic mean of 170. Their density-of-states mass, with all bands and valleys, is 34.4 mₑ. At the edge's own wavevector, the next band lies 0.11 eV lower. Among the states within 0.1 eV of the edge, that vertical distance falls to about 0.01 eV."], "on_the_method": {"known_error": "We have no test on bands as narrow as its holes', whose masses depend strongly on the functional, and whose real carriers often hop as small polarons, while in our tests the electrons' masses of 12 semiconductors were 8% off HSE06's."}}, "run_times": {"this_property": ["r²SCAN+rVV10 single point with band energies, 5 runs (15 atoms, 60 k-points): from 24 s (bands at 132 k-points) to 77 s (bands at 320 k-points) on 16 vCPUs, summing to 4.2 min.", "r²SCAN+rVV10 single point with band energies (15 atoms, 60 k-points, bands at 1 k-point): 84 s on 4 vCPUs (Intel Xeon).", "BoltzTraP2, band interpolation and Boltzmann transport (15 atoms, 8 bands, 627 irreducible k-points): 14 s on 4 vCPUs (AMD EPYC).", "Together these used 75 vCPU-minutes."]}}